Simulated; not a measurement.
{"material": "amorphous Mg₅₇Si₄₃ oxide", "family": "silicate, aluminate and oxynitride glasses", "design": {"Al": 0, "Mg": 57, "Sr": 0, "La": 0, "Y": 0, "Sc": 0, "Ta": 0, "Ti": 0, "nitrogen": 0}, "nominal_atomic_percent": {"Mg": 23.46, "Si": 17.7, "O": 58.85}, "method": "One small cell of this glass, which a learned potential quenched from the melt. r²SCAN in the DFT code relaxed the atoms without spin, in a cell whose volume the potential had set, and HSE06 was run on the result. A gap lies between a cell's highest filled and lowest empty levels at Γ, so tail and defect states count. The formation energy is from the elements' crystals and O₂ and N₂ molecules, with no correction. The quench is many orders of magnitude faster than any real melt's, and the glass has no hydrogen or pores, so a deposited film may be denser or lighter. This composition may crystallise or unmix when it is really melted.", "check_against_measurements": "None of these values has been checked against measurements.", "atoms_in_the_cell": {"Mg": 19, "O": 47, "Si": 14}, "shows_crystalline_order": false, "formation_energy_ev_per_atom": -2.927, "r2scan_gap_ev": 4.248, "hse06_gap_ev": 5.351, "relaxation": {"converged": true, "steps": 4, "energy_change_ev": -0.077, "largest_force_left_ev_per_angstrom": 0.051}, "structure_from_the_learned_potential": {"cubic_cell_side_angstrom": 9.956, "positions_angstrom": {"Mg": [[0.393, 9.35, 5.561], [5.232, 6.401, 0.051], [6.456, 0.193, 0.873], [9.181, 6.335, 7.835], [2.759, 1.706, 4.917], [6.506, 8.755, 5.563], [1.246, 9.736, 2.063], [6.198, 1.63, 4.31], [3.786, 9.303, 9.32], [4.18, 1.792, 2.011], [1.001, 9.458, 8.821], [2.226, 4.317, 6.117], [1.782, 7.181, 0.651], [6.81, 6.876, 2.788], [8.71, 7.731, 0.715], [4.813, 6.345, 6.383], [7.659, 1.141, 7.892], [7.503, 3.892, 6.926], [3.388, 6.289, 3.517]], "O": [[6.338, 2.607, 8.03], [4.571, 0.607, 4.851], [5.908, 6.795, 7.971], [9.858, 9.671, 3.56], [0.668, 3.849, 2.77], [1.113, 2.839, 8.39], [3.005, 8.832, 1.198], [2.528, 8.34, 8.155], [9.361, 6.035, 3.671], [5.843, 4.346, 9.949], [7.717, 8.655, 2.177], [8.194, 3.464, 1.014], [3.714, 3.337, 5.392], [5.099, 9.923, 2.275], [7.274, 7.173, 4.663], [5.079, 3.003, 3.195], [3.367, 6.436, 9.63], [6.804, 9.408, 7.342], [2.401, 3.067, 0.808], [8.192, 7.812, 8.83], [5.708, 8.715, 9.635], [8.16, 4.849, 8.706], [6.393, 3.366, 5.324], [7.873, 1.269, 2.393], [0.235, 0.446, 7.3], [0.454, 8.65, 0.622], [8.063, 0.966, 9.832], [3.419, 8.35, 3.673], [4.64, 8.187, 5.881], [2.289, 1.567, 2.87], [5.214, 1.741, 0.338], [3.783, 3.168, 8.627], [7.437, 6.063, 1.065], [1.863, 5.414, 4.58], [9.574, 7.642, 5.963], [4.887, 5.492, 4.513], [2.518, 0.851, 9.297], [0.956, 6.364, 8.749], [8.773, 2.462, 6.998], [1.247, 2.558, 5.855], [3.042, 5.843, 7.037], [1.739, 6.236, 2.272], [4.952, 7.139, 2.063], [8.573, 5.347, 6.173], [7.427, 0.118, 4.541], [2.273, 9.752, 5.483], [0.238, 1.701, 1.318]], "Si": [[3.716, 9.212, 5.089], [6.679, 8.176, 8.386], [0.87, 5.385, 3.329], [1.392, 2.642, 2.018], [2.454, 2.448, 9.219], [4.217, 8.592, 2.242], [8.585, 1.916, 1.049], [7.498, 4.684, 0.178], [8.287, 9.803, 3.21], [5.023, 3.858, 4.601], [0.355, 2.082, 7.094], [2.486, 6.697, 8.27], [8.717, 6.546, 5.131], [5.311, 2.929, 9.193]]}}, "structure_relaxed_by_dft": {"cubic_cell_side_angstrom": 9.956, "positions_angstrom": {"Mg": [[0.417, 9.347, 5.549], [5.207, 6.401, 0.052], [6.478, 0.161, 0.896], [9.18, 6.327, 7.838], [2.772, 1.713, 4.945], [6.531, 8.757, 5.567], [1.261, 9.739, 2.021], [6.246, 1.64, 4.289], [3.819, 9.396, 9.317], [4.208, 1.784, 2.031], [1.026, 9.406, 8.796], [2.238, 4.306, 6.136], [1.794, 7.157, 0.652], [6.788, 6.842, 2.798], [8.702, 7.744, 0.717], [4.83, 6.343, 6.36], [7.638, 1.136, 7.902], [7.53, 3.888, 6.917], [3.349, 6.309, 3.577]], "O": [[6.326, 2.61, 8.036], [4.587, 0.633, 4.842], [5.898, 6.799, 7.958], [9.882, 9.667, 3.53], [0.683, 3.85, 2.815], [1.091, 2.858, 8.366], [3.022, 8.834, 1.174], [2.614, 8.338, 8.187], [9.348, 6.05, 3.663], [5.815, 4.335, 9.946], [7.72, 8.651, 2.187], [8.159, 3.458, 1.008], [3.727, 3.347, 5.386], [5.114, 9.918, 2.29], [7.248, 7.152, 4.668], [5.113, 2.997, 3.191], [3.348, 6.366, 9.646], [6.786, 9.4, 7.357], [2.347, 3.127, 0.797], [8.186, 7.798, 8.834], [5.721, 8.694, 9.659], [8.14, 4.854, 8.709], [6.408, 3.386, 5.315], [7.845, 1.255, 2.394], [0.272, 0.433, 7.293], [0.456, 8.631, 0.616], [8.057, 0.96, 9.838], [3.402, 8.378, 3.653], [4.667, 8.179, 5.833], [2.304, 1.586, 2.844], [5.188, 1.699, 0.316], [3.758, 3.143, 8.62], [7.41, 6.056, 1.057], [1.832, 5.439, 4.629], [9.534, 7.674, 5.938], [4.894, 5.486, 4.488], [2.462, 0.868, 9.338], [0.967, 6.421, 8.712], [8.763, 2.43, 6.993], [1.236, 2.557, 5.84], [3.072, 5.84, 7.039], [1.731, 6.233, 2.297], [4.945, 7.146, 2.06], [8.591, 5.356, 6.173], [7.469, 0.114, 4.556], [2.296, 9.761, 5.485], [0.222, 1.711, 1.339]], "Si": [[3.742, 9.233, 5.074], [6.673, 8.161, 8.397], [0.861, 5.395, 3.365], [1.382, 2.659, 2.022], [2.406, 2.469, 9.229], [4.215, 8.596, 2.231], [8.57, 1.913, 1.061], [7.467, 4.678, 0.167], [8.307, 9.797, 3.213], [5.034, 3.855, 4.591], [0.349, 2.061, 7.083], [2.518, 6.696, 8.279], [8.703, 6.555, 5.125], [5.286, 2.913, 9.188]]}}, "run_times": ["a learned potential's quench at 7 K/ps in LAMMPS, 4 melts to a run, 4 runs (401 atoms): 3,658 to 3,706 s each on 4 vCPUs (AMD EPYC).", "a learned potential's quench of 6 small cells in LAMMPS (80 atoms): 215 s on 4 vCPUs (AMD EPYC).", "r²SCAN relaxation, 6 runs (78 to 80 atoms): 11 to 20 s each on 16 vCPUs (AMD EPYC).", "r²SCAN single point, 6 runs (78 to 80 atoms): 5 to 7 s each on 16 vCPUs (AMD EPYC).", "HSE06 single point, 6 runs (78 to 80 atoms): 12 to 16 s each on 16 vCPUs (AMD EPYC)."]}